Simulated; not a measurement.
{"material": "amorphous Si₅₄Al₄₆ oxide", "family": "silicate, aluminate and oxynitride glasses", "design": {"Al": 46, "Mg": 0, "Sr": 0, "La": 0, "Y": 0, "Sc": 0, "Ta": 0, "Ti": 0, "nitrogen": 0}, "nominal_atomic_percent": {"Si": 19.5, "Al": 16.61, "O": 63.9}, "method": "One small cell of this glass, which a learned potential quenched from the melt. r²SCAN in the DFT code relaxed the atoms without spin, in a cell whose volume the potential had set, and HSE06 was run on the result. A gap lies between a cell's highest filled and lowest empty levels at Γ, so tail and defect states count. The formation energy is from the elements' crystals and O₂ and N₂ molecules, with no correction. The quench is many orders of magnitude faster than any real melt's, and the glass has no hydrogen or pores, so a deposited film may be denser or lighter. This composition may crystallise or unmix when it is really melted.", "check_against_measurements": "None of these values has been checked against measurements.", "atoms_in_the_cell": {"Al": 14, "O": 53, "Si": 16}, "shows_crystalline_order": false, "formation_energy_ev_per_atom": -2.987, "r2scan_gap_ev": 4.245, "hse06_gap_ev": 5.364, "relaxation": {"converged": true, "steps": 5, "energy_change_ev": -0.107, "largest_force_left_ev_per_angstrom": 0.054}, "structure_from_the_learned_potential": {"cubic_cell_side_angstrom": 10.438, "positions_angstrom": {"Al": [[8.763, 8.393, 2.905], [3.754, 2.885, 9.002], [6.47, 10.037, 4.996], [9.893, 9.168, 8.693], [7.293, 7.879, 7.329], [7.865, 4.147, 10.176], [1.069, 4.949, 2.27], [3.295, 9.647, 5.243], [1.318, 5.721, 5.32], [7.017, 6.771, 4.945], [5.5, 4.448, 4.593], [1.507, 7.575, 2.486], [2.738, 8.74, 7.975], [4.702, 1.483, 3.674]], "O": [[9.458, 2.442, 4.974], [4.919, 4.324, 2.76], [6.572, 3.857, 6.139], [0.577, 6.456, 1.337], [4.314, 2.955, 0.255], [6.531, 8.359, 8.732], [5.53, 6.851, 2.11], [10.23, 9.57, 5.195], [3.508, 2.104, 2.648], [6.907, 4.647, 1.089], [9.002, 8.466, 7.177], [7.797, 0.071, 1.009], [6.934, 5.372, 3.738], [0.47, 7.084, 6.003], [4.285, 6.401, 10.336], [0.116, 3.636, 2.823], [2.425, 7.173, 8.631], [8.003, 2.396, 10.109], [2.535, 4.379, 1.632], [2.481, 1.705, 8.684], [8.551, 7.314, 1.604], [2.556, 0.297, 6.364], [9.212, 5.273, 10.358], [4.924, 2.487, 7.715], [3.055, 7.85, 1.794], [0.086, 8.847, 2.742], [8.76, 1.745, 2.643], [7.678, 9.798, 3.504], [8.993, 3.852, 7.113], [3.516, 8.205, 6.261], [4.117, 9.547, 8.61], [6.294, 0.404, 9.438], [5.264, 6.202, 5.175], [5.135, 8.875, 0.488], [3.153, 4.517, 8.802], [4.742, 10.304, 4.494], [2.16, 9.25, 3.978], [6.619, 8.433, 5.742], [1.378, 6.156, 3.595], [0.753, 4.183, 5.781], [6.582, 1.035, 6.019], [1.147, 9.763, 8.166], [4.691, 6.357, 7.707], [4.885, 2.748, 4.966], [6.203, 1.372, 2.865], [2.952, 5.627, 5.807], [8.96, 0.102, 9.11], [7.069, 4.646, 8.697], [9.897, 7.845, 9.789], [7.575, 6.2, 6.61], [8.696, 7.539, 4.534], [0.65, 1.021, 3.479], [0.398, 1.815, 7.086]], "Si": [[1.658, 0.907, 7.589], [10.014, 2.289, 3.464], [9.592, 6.723, 0.467], [5.503, 9.417, 9.416], [7.572, 0.709, 2.45], [0.7, 9.918, 3.883], [3.77, 3.379, 1.693], [5.741, 2.363, 6.388], [3.568, 6.042, 8.92], [9.748, 8.108, 5.736], [10.172, 3.081, 6.283], [7.799, 0.819, 9.955], [7.607, 4.639, 7.228], [6.165, 5.368, 2.236], [4.079, 6.627, 6.243], [4.439, 7.522, 1.062]]}}, "structure_relaxed_by_dft": {"cubic_cell_side_angstrom": 10.438, "positions_angstrom": {"Al": [[8.76, 8.401, 2.876], [3.767, 2.884, 9.025], [6.468, 10.051, 4.983], [9.915, 9.191, 8.696], [7.304, 7.881, 7.345], [7.858, 4.148, 10.174], [1.069, 4.942, 2.256], [3.276, 9.653, 5.262], [1.319, 5.707, 5.322], [7.013, 6.756, 4.954], [5.48, 4.438, 4.582], [1.504, 7.561, 2.48], [2.742, 8.717, 8.044], [4.679, 1.483, 3.667]], "O": [[9.456, 2.43, 4.976], [4.927, 4.309, 2.769], [6.567, 3.857, 6.129], [0.572, 6.451, 1.325], [4.329, 2.938, 0.278], [6.563, 8.358, 8.757], [5.521, 6.854, 2.128], [10.212, 9.578, 5.175], [3.468, 2.114, 2.668], [6.89, 4.661, 1.079], [9.012, 8.465, 7.165], [7.81, 0.061, 1.007], [6.928, 5.369, 3.737], [0.468, 7.085, 5.98], [4.312, 6.397, 10.345], [0.114, 3.631, 2.809], [2.42, 7.148, 8.663], [8.005, 2.4, 10.112], [2.548, 4.402, 1.616], [2.499, 1.695, 8.694], [8.548, 7.324, 1.579], [2.558, 0.362, 6.328], [9.2, 5.287, 10.322], [4.955, 2.476, 7.737], [3.048, 7.84, 1.784], [0.086, 8.846, 2.736], [8.746, 1.765, 2.636], [7.672, 9.802, 3.49], [8.999, 3.834, 7.119], [3.494, 8.21, 6.277], [4.137, 9.522, 8.618], [6.3, 0.406, 9.443], [5.255, 6.205, 5.188], [5.149, 8.875, 0.5], [3.172, 4.514, 8.801], [4.729, 10.298, 4.493], [2.148, 9.252, 3.986], [6.619, 8.435, 5.741], [1.376, 6.143, 3.592], [0.757, 4.16, 5.765], [6.583, 1.039, 6.006], [1.174, 9.772, 8.154], [4.689, 6.379, 7.723], [4.859, 2.747, 4.979], [6.2, 1.373, 2.889], [2.954, 5.618, 5.817], [8.964, 0.113, 9.089], [7.055, 4.635, 8.687], [9.91, 7.872, 9.788], [7.59, 6.193, 6.612], [8.686, 7.537, 4.51], [0.641, 1.025, 3.474], [0.407, 1.817, 7.092]], "Si": [[1.678, 0.928, 7.584], [10.008, 2.295, 3.464], [9.597, 6.727, 0.446], [5.521, 9.414, 9.431], [7.565, 0.722, 2.437], [0.692, 9.924, 3.871], [3.752, 3.371, 1.697], [5.73, 2.361, 6.388], [3.578, 6.033, 8.941], [9.751, 8.112, 5.721], [10.177, 3.068, 6.284], [7.805, 0.823, 9.952], [7.603, 4.62, 7.226], [6.153, 5.366, 2.233], [4.064, 6.628, 6.266], [4.444, 7.524, 1.059]]}}, "run_times": ["a learned potential's quench at 7 K/ps in LAMMPS, 4 melts to a run, 4 runs (399 atoms): 3,415 to 3,713 s each on 4 vCPUs (AMD EPYC).", "a learned potential's quench of 6 small cells in LAMMPS (83 atoms): 221 s on 4 vCPUs (AMD EPYC).", "r²SCAN relaxation, 6 runs (78 to 83 atoms): 29 to 49 s each on 16 vCPUs (Intel Xeon).", "r²SCAN single point, 6 runs (78 to 83 atoms): 7 to 13 s each on 16 vCPUs (Intel Xeon).", "HSE06 single point, 6 runs (78 to 83 atoms): 17 to 33 s each on 16 vCPUs (Intel Xeon)."]}